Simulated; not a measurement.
{"subject": "Segregation of Pd to the Σ27 (115)[1-10] symmetric tilt boundary of Cu (fcc)", "series": ["Guests at the Σ27 (115)[1-10] symmetric tilt boundary of Cu (fcc), in which the guest changes", "Pd at the grain boundaries of Cu (fcc), in which the boundary changes", "Pd at the Σ27 (115)[1-10] symmetric tilt boundary of fcc metals, in which the host changes"], "method": "Plane-wave PAW r²SCAN, at a cutoff of 450 eV, with no spin–orbit coupling, zero-point energy or entropy. The periodic cell has 216 sites and one guest for every 1.00 nm² of the boundary, 7.6 Å from its images. Its size is fixed, and its second boundary, whose atoms are held, is 12.5 Å away. The learned potential PET-MAD proposed forms at the boundary from 25 starts. r²SCAN relaxed 7 of those forms, mostly the likeliest to be lowest. The perfect crystal, in a cell of 108 sites, was searched likewise. The starts had the guest both on sites and in holes, and an atom that it replaces goes to the perfect crystal. A guest beside a vacancy wasn't tried, and a large one may lie lower there. Relaxations ran to 0.015 eV/Å, looser than the program's default, on 3 k-points with a Gaussian smearing of 0.25 eV. Each energy is a single point on 24 k-points, at a smearing of 0.15 eV, with a search for lower electronic states, extrapolated to no smearing. In those the program solves a few k-points and interpolates to the rest, which isn't its default, and the search's trials take a coarser mesh. The other cells' meshes are about as dense. The other methods are such single points on r²SCAN's lowest structures, scaled to their own volume of Cu: PBEsol (360 eV, lengths × 0.9964) and RPBE (360 eV, lengths × 1.0269). Neighbours are an element's atoms up to 1.25 times as far as its nearest. A segregation energy is a form's energy less that of the guest's lowest form in the perfect crystal, so a negative one means that the boundary binds it. Whether the guest would dissolve or precipitate isn't tested.", "known_errors": "In our tests on 14 cases in metals, twice the area moved the lowest segregation energy by 0.04 eV on average (6% of the mean size, and at most 0.20 eV), and the change in the work of separation by 0.05 eV on average (5% of the mean size, and at most 0.39 eV). Harder searches on other potentials found a form over 0.05 eV lower, in the bulk or at the boundary, in none of 40 random cases, and on the faces in 1 of 40.", "lab_check": "This sort missed its lab check, of segregation energies in metals. Differences between guests' enthalpies in one metal were off by 0.43 eV, or 139% of their measured size. The median of three of our higher-energy boundaries stood for a polycrystal. Ours is the lowest site's energy at 0 K, while a measurement is made hot, and averages over many sites.", "clean_boundary": {"method": "r²SCAN", "crystal": "fcc", "sigma": 27, "disorientation_deg": 31.59, "energy_J_m2": 0.767, "excess_volume_A": 0.1, "work_of_separation_J_m2": 3.08, "roomiest_hole_radius_A": 1.9, "roomiest_hole_radius_in_the_bulk_A": 1.79, "repeat_in_coincidence_cells": 2, "found_by": "A search of 4,129 trials on interatomic potentials, ranked by the learned PET-MAD, varied the grains' slide, the boundary's number of atoms and its repeat, at the crystal's composition. r²SCAN relaxed the lowest candidates, and this is the lowest of those that ended soundly, or the simplest that ties with it. Another form lies within 3% of its energy."}, "in_the_perfect_crystal": [{"form": "in place of Cu", "r²SCAN": {"site_without_the_guest": {"neighbours": "12 Cu at a mean 2.53 Å", "Voronoi_volume_A3": 11.4}, "guest_to_neighbours_A": {"Cu": [2.57, 2.57, 2.57, 2.57, 2.57, 2.57, 2.57, 2.57, 2.57, 2.57, 2.57, 2.57]}, "guest_Voronoi_volume_A3": 12.0, "largest_move_of_the_host_A": 0.04, "guest_Bader_charge_e": -0.41}}], "at_the_boundary": [{"form": "in place of Cu, 3.0 Å from the plane (the roomiest site)", "such_places_per_nm2": 6.02, "r²SCAN": {"site_without_the_guest": {"neighbours": "13 Cu at a mean 2.64 Å", "Voronoi_volume_A3": 12.6}, "guest_to_neighbours_A": {"Cu": [2.57, 2.57, 2.64, 2.64, 2.65, 2.68, 2.69, 2.69, 2.69, 2.7, 2.7, 2.74, 2.83]}, "guest_Voronoi_volume_A3": 13.1, "largest_move_of_the_host_A": 0.08, "guest_Bader_charge_e": -0.36, "segregation_energy_eV": -0.31}}, {"form": "in place of Cu, 1.0 Å from the plane", "such_places_per_nm2": 6.02, "r²SCAN": {"site_without_the_guest": {"neighbours": "12 Cu at a mean 2.57 Å", "Voronoi_volume_A3": 12.0}, "guest_to_neighbours_A": {"Cu": [2.56, 2.56, 2.56, 2.57, 2.57, 2.59, 2.59, 2.65, 2.67, 2.67, 2.74, 2.75]}, "guest_Voronoi_volume_A3": 12.8, "largest_move_of_the_host_A": 0.12, "guest_Bader_charge_e": -0.38, "segregation_energy_eV": -0.15}}, {"form": "in place of Cu, 2.0 Å from the plane", "such_places_per_nm2": 6.02, "r²SCAN": {"site_without_the_guest": {"neighbours": "12 Cu at a mean 2.56 Å", "Voronoi_volume_A3": 11.7}, "guest_to_neighbours_A": {"Cu": [2.51, 2.51, 2.55, 2.56, 2.56, 2.58, 2.59, 2.63, 2.64, 2.65, 2.66, 2.86]}, "guest_Voronoi_volume_A3": 12.5, "largest_move_of_the_host_A": 0.09, "guest_Bader_charge_e": -0.4, "segregation_energy_eV": -0.07}}, {"form": "in place of Cu, 2.6 Å from the plane", "such_places_per_nm2": 6.02, "r²SCAN": {"site_without_the_guest": {"neighbours": "12 Cu at a mean 2.54 Å", "Voronoi_volume_A3": 11.5}, "guest_to_neighbours_A": {"Cu": [2.54, 2.55, 2.55, 2.56, 2.56, 2.56, 2.57, 2.61, 2.61, 2.61, 2.62, 2.65]}, "guest_Voronoi_volume_A3": 12.2, "largest_move_of_the_host_A": 0.08, "guest_Bader_charge_e": -0.42, "segregation_energy_eV": -0.03}}, {"form": "in place of Cu, 0.3 Å from the plane", "such_places_per_nm2": 6.02, "r²SCAN": {"site_without_the_guest": {"neighbours": "12 Cu at a mean 2.55 Å", "Voronoi_volume_A3": 11.5}, "guest_to_neighbours_A": {"Cu": [2.5, 2.5, 2.55, 2.56, 2.57, 2.57, 2.59, 2.59, 2.59, 2.59, 2.67, 2.89, 3.1]}, "guest_Voronoi_volume_A3": 12.3, "largest_move_of_the_host_A": 0.13, "guest_Bader_charge_e": -0.41, "segregation_energy_eV": -0.02}}, {"form": "in place of Cu, 1.0 Å from the plane", "such_places_per_nm2": 6.02, "r²SCAN": {"site_without_the_guest": {"neighbours": "12 Cu at a mean 2.53 Å", "Voronoi_volume_A3": 11.4}, "guest_to_neighbours_A": {"Cu": [2.47, 2.47, 2.54, 2.54, 2.55, 2.55, 2.56, 2.56, 2.64, 2.65, 2.77, 2.77, 3.08]}, "guest_Voronoi_volume_A3": 12.1, "largest_move_of_the_host_A": 0.13, "guest_Bader_charge_e": -0.42, "segregation_energy_eV": 0.06}}, {"form": "in place of Cu, 2.3 Å from the plane (the tightest site)", "such_places_per_nm2": 6.02, "r²SCAN": {"site_without_the_guest": {"neighbours": "12 Cu at a mean 2.50 Å", "Voronoi_volume_A3": 11.0}, "guest_to_neighbours_A": {"Cu": [2.49, 2.49, 2.52, 2.53, 2.54, 2.55, 2.56, 2.56, 2.56, 2.57, 2.58, 2.64]}, "guest_Voronoi_volume_A3": 11.7, "largest_move_of_the_host_A": 0.1, "guest_Bader_charge_e": -0.43, "segregation_energy_eV": 0.16}}], "lowest_form": {"segregation_energy_eV": {"r²SCAN": -0.31, "PBEsol": -0.3, "RPBE": -0.23}, "agreement": "The methods agree on the sign. In r²SCAN, PBEsol and RPBE the boundary binds the guest. They span 0.08 eV, or 26% of the largest."}, "cohesion": {"method": "The cell is parted at the weakest cut that was found for the clean boundary (others may be as weak) by 13 Å of vacuum, with a dipole correction, and relaxed. The change in the work of separation is the guest's energy on the faces less that in its lowest form at the boundary (Rice and Wang's measure), so a positive one strengthens it and a negative one embrittles it. This is ideal brittle parting, with no plasticity, and it matters only as far as the guest gathers there. r²SCAN relaxed 5 of the potential's forms on the faces.", "lab_check": "This sort passed its lab check, of the sign of a guest's effect on cohesion in metals. Most of those measurements are loose, and the size of the change is unchecked.", "with_the_guest_in_its_lowest_form_on_or_just_under_either_face": {"form": "in place of Cu, 1.6 Å beneath the outermost plane of a face, though open to the vacuum", "r²SCAN": {"site_without_the_guest": {"neighbours": "11 Cu at a mean 2.57 Å", "Voronoi_volume_A3": 14.2}, "guest_to_neighbours_A": {"Cu": [2.55, 2.55, 2.56, 2.56, 2.6, 2.6, 2.63, 2.63, 2.7, 2.71, 2.75]}, "largest_move_of_the_host_A": 0.11, "guest_Bader_charge_e": -0.43, "change_in_work_function_eV": 0.01, "segregation_energy_eV": -0.21}, "change_in_work_of_separation_eV_per_guest": {"r²SCAN": 0.09, "PBEsol": 0.11, "RPBE": 0.07}, "at_this_coverage": {"r²SCAN": {"J_m2": 0.01, "percent_of_the_clean_work": 0.5}}, "agreement": "The methods agree on the sign. In r²SCAN, PBEsol and RPBE it raises the work of separation of the boundary. They span 0.04 eV, or 36% of the largest."}, "with_the_guest_left_where_that_cut_finds_it": "That cut misses the guest, which stays 3.1 Å under a face."}, "structure": {"about": "The lowest form at the boundary, relaxed in r²SCAN, in Å, from the guest outwards. The boundary is normal to z.", "cell": [[7.585, 0.0, 0.0], [0.0, 13.138, 0.0], [0.0, 0.0, 24.966]], "atoms": "Pd 0.00 0.00 0.00; Cu 2.57 0.00 -0.01; Cu -2.57 0.00 -0.01; Cu 1.27 -2.09 0.99; Cu -1.28 -2.09 0.99; Cu -0.01 2.63 0.34; Cu 1.26 1.24 2.01; Cu -1.28 1.24 2.01; Cu -1.27 -0.66 -2.28; Cu 1.27 -0.66 -2.28; Cu 1.27 1.72 -1.65; Cu -1.27 1.72 -1.65; Cu 0.00 -2.47 -1.19; Cu -0.01 -0.84 2.70; Cu 2.52 2.60 0.33; Cu -2.54 2.60 0.33; Cu 2.52 -2.45 -1.18; Cu -2.53 -2.45 -1.18; Cu 2.52 -0.84 2.69; Cu -2.53 -0.84 2.69; Cu 0.00 1.02 -3.70; Cu 3.79 -2.05 0.98; Cu 3.78 1.22 1.98; Cu 3.79 1.71 -1.63; Cu -3.79 -0.66 -2.27; Cu 1.25 -4.30 -0.10; Cu -1.28 -4.30 -0.10; Cu 1.26 4.15 -1.28; Cu -1.28 4.15 -1.28; Cu -0.01 -4.06 2.05; Cu 1.25 3.77 2.26; Cu -1.28 3.77 2.26; Cu 0.01 -1.40 -4.36; Cu 1.25 0.50 4.38; Cu -1.27 0.50 4.38; Cu -2.53 1.02 -3.70; Cu 2.54 1.02 -3.70; Cu 1.26 -3.16 -3.26; Cu -1.27 -3.16 -3.26; Cu -0.02 2.59 3.96; Cu 0.00 3.41 -3.28; Cu 1.25 -2.81 3.68; Cu -1.28 -2.81 3.68; Cu -0.02 5.10 0.67; Cu 2.52 -4.06 2.04; Cu -2.54 -4.06 2.04; Cu -2.52 -1.40 -4.35; Cu 2.53 -1.40 -4.35; Cu 2.51 2.59 3.95; Cu 2.53 3.40 -3.28; Cu -2.53 3.40 -3.28; Cu -2.54 2.59 3.95; Cu -0.01 -4.93 -2.19; Cu -0.02 -1.45 5.25; Cu 2.51 5.09 0.67; Cu 3.78 -4.29 -0.10; Cu -2.54 5.09 0.67; Cu 3.78 4.14 -1.27; Cu 3.78 3.75 2.25; Cu 3.78 0.50 4.37; Cu -1.25 0.25 -5.70; Cu 1.27 0.25 -5.70; Cu 3.79 -3.16 -3.26; Cu 2.52 -4.93 -2.19; Cu -2.54 -4.93 -2.19; Cu 3.78 -2.80 3.68; Cu 2.51 -1.45 5.25; Cu -2.55 -1.45 5.25; Cu -1.26 2.66 -5.28; Cu 1.27 2.66 -5.28; Cu 1.25 -6.12 1.58; Cu -1.28 -6.12 1.58; Cu -0.01 5.79 -2.85; Cu -0.01 5.70 3.27; Cu 0.00 -3.88 -5.34; Cu 1.25 2.31 6.08; Cu -1.28 2.31 6.08; Cu 1.25 6.56 -0.85; Cu -1.28 6.56 -0.85; Cu 1.26 -5.38 3.99; Cu -1.27 -5.38 3.99; Cu -3.78 0.25 -5.70; Cu -0.01 -3.95 5.60; Cu -1.26 -2.05 -6.43; Cu 1.27 -2.05 -6.43; Cu 1.24 0.01 6.79; Cu -1.28 0.01 6.79; Cu 1.26 4.57 5.04; Cu -1.27 4.57 5.04; Cu 2.52 5.79 -2.85; Cu -2.54 5.79 -2.85; Cu -3.79 2.66 -5.28; Cu 2.52 5.70 3.27; Cu -2.54 5.70 3.27; Cu -2.53 -3.88 -5.34; Cu 2.53 -3.88 -5.33; Cu 1.26 5.10 -4.92; Cu -1.26 5.09 -4.92; Cu 1.26 -5.68 -4.27; Cu -1.27 -5.68 -4.27; Cu 2.52 -3.94 5.60; Cu -2.54 -3.94 5.60; Cu 3.78 -6.12 1.58; Cu 0.01 1.71 -7.23; Cu 3.78 2.31 6.07; Cu 3.78 6.56 -0.85; Cu 3.79 -5.37 3.99; Cu 1.25 -2.40 7.21; Cu -1.27 -2.40 7.21; Cu -3.79 -2.05 -6.43; Cu 3.77 0.01 6.79; Cu 3.78 4.57 5.04; Cu -2.52 1.71 -7.23; Cu 2.54 1.71 -7.23; Cu 3.79 5.09 -4.91; Cu 3.79 -5.68 -4.27; Cu 0.01 4.21 -6.88; Cu -1.26 -0.23 -8.12; Cu 1.27 -0.23 -8.12; Cu -0.01 4.13 7.17; Cu -0.01 1.64 8.15; Cu -2.52 4.21 -6.88; Cu 2.53 4.21 -6.88; Cu 3.78 -2.40 7.20; Cu 2.52 4.13 7.17; Cu -2.54 4.13 7.17; Cu 2.52 1.64 8.15; Cu -2.54 1.64 8.15; Cu -1.26 -4.30 -7.48; Cu 1.27 -4.30 -7.48; Cu -0.01 -0.77 8.79; Cu 0.01 -2.31 -8.56; Cu 0.00 -6.53 5.99; Cu -3.78 -0.23 -8.12; Cu -1.27 -4.83 7.58; Cu 1.26 -4.83 7.58; Cu 0.00 -6.34 -6.51; Cu 2.52 -0.77 8.79; Cu -2.54 -0.77 8.79; Cu 2.53 -6.53 5.99; Cu -2.52 -2.31 -8.56; Cu -2.53 -6.53 5.99; Cu 2.54 -2.31 -8.56; Cu -1.26 3.06 -8.80; Cu 1.27 3.06 -8.80; Cu -3.79 -4.30 -7.48; Cu -2.53 -6.34 -6.51; Cu 2.53 -6.34 -6.51; Cu 0.00 -3.15 9.21; Cu 3.79 -4.83 7.58; Cu 0.01 1.11 -9.80; Cu 1.26 3.41 9.23; Cu -1.27 3.41 9.23; Cu -3.78 3.06 -8.80; Cu 2.53 -3.15 9.21; Cu -2.53 -3.15 9.21; Cu -2.52 1.11 -9.80; Cu 2.54 1.11 -9.80; Cu -1.26 5.94 8.21; Cu 1.27 5.94 8.21; Cu -1.26 5.62 -8.51; Cu 1.27 5.62 -8.51; Cu 1.26 0.89 10.23; Cu -1.27 0.89 10.23; Cu 3.79 3.41 9.23; Cu -1.26 -0.95 -10.52; Cu 1.27 -0.95 -10.52; Cu 0.01 -5.46 -9.23; Cu -3.79 5.94 8.21; Cu -3.78 5.62 -8.51; Cu -1.26 -3.51 -10.23; Cu 1.27 -3.51 -10.23; Cu 3.79 0.89 10.23; Cu -2.52 -5.46 -9.23; Cu 2.54 -5.46 -9.23; Cu 1.26 -1.47 10.85; Cu -1.27 -1.47 10.85; Cu 0.01 -5.54 9.64; Cu -3.78 -0.95 -10.52; Cu 0.01 4.26 -10.47; Cu -2.52 -5.54 9.64; Cu 2.54 -5.54 9.64; Cu -3.78 -3.51 -10.23; Cu 0.01 5.18 10.29; Cu -2.52 4.26 -10.47; Cu 2.54 4.26 -10.47; Cu 3.79 -1.47 10.85; Cu 0.00 2.69 11.29; Cu -2.52 5.18 10.29; Cu 2.53 5.18 10.29; Cu -1.26 2.27 -11.55; Cu 1.27 2.27 -11.55; Cu -2.53 2.69 11.29; Cu 2.53 2.69 11.29; Cu -1.26 -3.91 11.22; Cu 1.27 -3.91 11.22; Cu -3.79 2.27 -11.55; Cu 0.00 -2.36 -12.15; Cu 0.00 0.23 12.45; Cu -3.79 -3.91 11.22; Cu -2.52 -2.36 -12.15; Cu 2.53 -2.36 -12.15; Cu -1.26 6.34 -10.91; Cu 1.27 6.34 -10.91; Cu 2.53 0.23 12.45; Cu -2.53 0.23 12.45; Cu 0.01 -4.86 -11.80; Cu -2.52 -4.86 -11.80; Cu 2.54 -4.86 -11.80; Cu -3.78 6.34 -10.91; Cu -1.26 4.52 12.36; Cu 1.27 4.52 12.36; Cu -1.25 -6.32 11.64; Cu 1.28 -6.32 11.64; Cu -3.79 4.52 12.36; Cu -3.78 -6.32 11.64"}, "run_times": ["relaxations with the learned potential PET-MAD, which propose the guest's sites, 3 runs (108 to 216 atoms): 156 to 475 s each on 16 vCPUs (AMD EPYC).", "r²SCAN relaxation, 4 runs (108 to 109 atoms): 95 to 581 s each on 8 vCPUs (AMD EPYC, Intel Xeon).", "r²SCAN single point, with a search for lower electronic states, in the DFT code, 2 runs (108 atoms): 354 to 399 s each on 16 vCPUs (AMD EPYC).", "PBEsol stresses of the perfect crystal, for its lattice, in the DFT code (1 atoms): 4 s on 16 vCPUs (AMD EPYC).", "PBEsol single point, with a search for lower electronic states, in the DFT code, 2 runs (108 atoms): 319 to 755 s each on 8 vCPUs (AMD EPYC, AMD EPYC 9755).", "RPBE stresses of the perfect crystal, for its lattice, in the DFT code (1 atoms): 5 s on 16 vCPUs (AMD EPYC).", "RPBE single point, with a search for lower electronic states, in the DFT code, 2 runs (108 atoms): 466 to 731 s each on 8 vCPUs (AMD EPYC, Intel Xeon).", "r²SCAN relaxation, 10 runs (216 atoms): 144 to 544 s each on 16 vCPUs (AMD EPYC, Intel Xeon, Intel Xeon 6975P-C).", "r²SCAN single point, with a search for lower electronic states, in the DFT code, 11 runs (216 atoms): 59 to 110 s each on one H100.", "PBEsol single point, with a search for lower electronic states, in the DFT code, 4 runs (216 atoms): 32 to 37 s each on one H100.", "PBEsol single point, with a search for lower electronic states, in the DFT code (216 atoms): 695 s on 16 vCPUs (AMD EPYC).", "RPBE single point, with a search for lower electronic states, in the DFT code, 4 runs (216 atoms): 30 to 41 s each on one H100.", "RPBE single point, with a search for lower electronic states, in the DFT code (216 atoms): 2,165 s on 16 vCPUs (Intel Xeon).", "r²SCAN relaxation, 6 runs (216 atoms): 13 to 19 s each on one H100.", "r²SCAN single point, with a search for lower electronic states, in the DFT code (216 atoms): 1,281 s on 32 vCPUs (AMD EPYC)."]}